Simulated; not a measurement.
{"formula": "La2MoO4(SeO3)2", "space_group": "P-1", "property": "elastic stiffness", "method": {"name": "r²SCAN, from the stresses under strains of about 1% with the atoms relaxed, at 0 K", "program": "dft", "known_error": "In our tests of r²SCAN on semiconductors and insulators without moments, the bulk modulus was typically 6% from the measured one (167 crystals), and the shear modulus 4%, mostly too high (57)."}, "notes": ["The constants are the independent ones, in Voigt's notation, with x along a and y in the plane of a and b.", "The first three moduli are a polycrystal's, as Hill's means of Reuss's and Voigt's bounds, and they give the sound speeds and the Debye temperature. The hydrostatic bulk modulus is a single crystal's, in the limit of zero pressure. The minimum conductivity is Cahill's estimate of what vibrations alone would carry in the same solid fully disordered, at high temperature, and isn't the crystal's.", "An elastically stable crystal can still have unstable vibrations.", "The remaining notes are on the crystal's structure and ground state.", "In a wide-gap oxide of Ti, V, Nb, Ta, Mo or W, the gap in r²SCAN is typically 0 to 15% below the measured edge of absorption, by our tests."], "structure": {"cell": {"a": 5.432, "b": 7.011, "c": 12.896, "alpha": 85.46, "beta": 83.98, "gamma": 70.07}, "sites": [["La", "2i", 0.0827, 0.3857, 0.3525], ["La", "2i", 0.168, 0.1965, 0.0483], ["Mo", "2i", 0.3606, 0.7784, 0.4423], ["Se", "2i", 0.2631, 0.9273, 0.7774], ["Se", "2i", 0.3944, 0.6035, 0.1323], ["O", "2i", 0.1211, 0.7422, 0.7788], ["O", "2i", 0.147, 0.6283, 0.4681], ["O", "2i", 0.1528, 0.9917, 0.9032], ["O", "2i", 0.1757, 0.0214, 0.3953], ["O", "2i", 0.1818, 0.6636, 0.2387], ["O", "2i", 0.1892, 0.5585, 0.0472], ["O", "2i", 0.3646, 0.3397, 0.6436], ["O", "2i", 0.4167, 0.2141, 0.2043], ["O", "2i", 0.4319, 0.8291, 0.0825], ["O", "2i", 0.4728, 0.7869, 0.5646]], "relaxed_in": "r²SCAN", "starting_structure": "a guess, made by putting other elements into another crystal's structure, and relaxing or resizing it with learned potentials"}, "values": {"bulk_modulus_GPa": 63.9, "shear_modulus_GPa": 32.4, "young_modulus_GPa": 83.1, "poisson_ratio": 0.28, "elastically_stable": true, "elastic_constants_GPa": {"C11": 115, "C12": 45.6, "C13": 53.4, "C22": 99.4, "C23": 43.6, "C33": 91.2, "C44": 35.2, "C55": 40.7, "C66": 39.6, "C14": 0.2, "C15": -6.2, "C16": 12.6, "C24": -7.2, "C25": -2.2, "C26": 9.1, "C34": 3.5, "C35": -8.1, "C36": 2.7, "C45": 4.6, "C46": 1.9, "C56": 6.3}, "density_g_per_cm3": 5.01, "hydrostatic_bulk_modulus_GPa": 62.2, "bulk_modulus_bounds_GPa": [62.2, 65.6], "shear_modulus_bounds_GPa": [30.9, 33.9], "universal_anisotropy_index": 0.55, "bulk_over_shear_modulus": 1.97, "young_moduli_along_x_y_z_GPa": [75.7, 70.7, 58.0], "linear_compressibilities_along_x_y_z_per_TPa": [4.07, 5.95, 6.06], "longitudinal_sound_speed_km_per_s": 4.62, "transverse_sound_speed_km_per_s": 2.54, "mean_sound_speed_km_per_s": 2.83, "debye_temperature_K": 340, "minimum_lattice_thermal_conductivity_W_per_m_K": 0.88}, "ground_state": {"method": "r²SCAN", "program": "dft", "energy_above_hull_meV_per_atom": 0, "magnetic_order": "none"}, "run_times": {"this_property": ["r²SCAN relaxation in a fixed cell for the elastic constants, 13 runs (30 atoms, 40 k-points): from 30 s (6 steps) to 1.7 min (7 steps) on 16 vCPUs, summing to 15 min."]}}